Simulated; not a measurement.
{"series": "Li at the grain boundaries of Cu (fcc)", "what_changes": "the boundary", "about": "These values are gathered from the members' own records, and the series may have further members that aren't given here. A pair of members is compared in the methods that have both. The methods disagree on it if two put it in opposite orders, each by more than any stated margin, and it's otherwise too close to tell if one is within that margin. Signs are counted likewise. A percentage is null where the mean size is within the margin. Agreement between methods doesn't show that they're right.", "quantities": [{"quantity": "segregation energy, in eV: the guest's lowest form at the boundary less its lowest in the bulk, so negative where it's bound", "methods_and_checks": ["r²SCAN relaxations, from a learned potential's search, with the other methods as single points on those structures, scaled to their own lattices. They're at 0 K, with one guest in a small periodic cell. In our tests on 14 cases in metals, twice the area moved the lowest segregation energy by 0.04 eV on average (6% of the mean size, and at most 0.20 eV), and the change in the work of separation by 0.05 eV on average (5% of the mean size, and at most 0.39 eV). Harder searches on other potentials found a form over 0.05 eV lower, in the bulk or at the boundary, in none of 40 random cases, and on the faces in 1 of 40. This sort missed its lab check, of segregation energies in metals. Differences between guests' enthalpies in one metal were off by 0.43 eV, or 139% of their measured size. The median of three of our higher-energy boundaries stood for a polycrystal. Ours is the lowest site's energy at 0 K, while a measurement is made hot, and averages over many sites."], "members": [{"member": "Σ3 (111)[1-10] symmetric tilt boundary", "r²SCAN": -0.01, "PBEsol": -0.01, "RPBE": -0.01}, {"member": "Σ5 (310)[001] symmetric tilt boundary", "r²SCAN": -0.47, "PBEsol": -0.44, "RPBE": -0.4}], "agreement": {"margin": 0.05, "all methods": {"on_each_member's_sign": {"agree": 1, "disagree": 0, "too_close_to_tell": 1}, "on_each_pair's_order": {"agree": 1, "disagree": 0}}, "PBEsol against r²SCAN": {"on_each_member's_sign": {"agree": 1, "disagree": 0, "too_close_to_tell": 1}, "on_each_pair's_order": {"agree": 1, "disagree": 0}, "mean_difference": 0.015, "mean_absolute_difference_as_percent_of_the_mean_size": 6.2, "mean_absolute_difference_in_changes_between_members_as_percent_of_their_mean_size": 6.5}, "RPBE against r²SCAN": {"on_each_member's_sign": {"agree": 1, "disagree": 0, "too_close_to_tell": 1}, "on_each_pair's_order": {"agree": 1, "disagree": 0}, "mean_difference": 0.035, "mean_absolute_difference_as_percent_of_the_mean_size": 14.6, "mean_absolute_difference_in_changes_between_members_as_percent_of_their_mean_size": 15.2}}}, {"quantity": "change in the ideal work of separation, in eV for each guest, when the boundary is parted into two free faces, with the guest in its lowest form on or just under either face", "methods_and_checks": ["r²SCAN relaxations, from a learned potential's search, with the other methods as single points on those structures, scaled to their own lattices. They're at 0 K, with one guest in a small periodic cell. In our tests on 14 cases in metals, twice the area moved the lowest segregation energy by 0.04 eV on average (6% of the mean size, and at most 0.20 eV), and the change in the work of separation by 0.05 eV on average (5% of the mean size, and at most 0.39 eV). Harder searches on other potentials found a form over 0.05 eV lower, in the bulk or at the boundary, in none of 40 random cases, and on the faces in 1 of 40. This sort passed its lab check, of the sign of a guest's effect on cohesion in metals. Most of those measurements are loose, and the size of the change is unchecked."], "members": [{"member": "Σ3 (111)[1-10] symmetric tilt boundary", "r²SCAN": -0.79, "PBEsol": -0.76, "RPBE": -0.36}, {"member": "Σ5 (310)[001] symmetric tilt boundary", "r²SCAN": -0.6, "PBEsol": -0.65, "RPBE": -0.31}], "agreement": {"margin": 0.05, "all methods": {"on_each_member's_sign": {"agree": 2, "disagree": 0}, "on_each_pair's_order": {"agree": 0, "disagree": 0, "too_close_to_tell": 1}}, "PBEsol against r²SCAN": {"on_each_member's_sign": {"agree": 2, "disagree": 0}, "on_each_pair's_order": {"agree": 1, "disagree": 0}, "mean_difference": -0.01, "mean_absolute_difference_as_percent_of_the_mean_size": 5.8, "mean_absolute_difference_in_changes_between_members_as_percent_of_their_mean_size": 42.1}, "RPBE against r²SCAN": {"on_each_member's_sign": {"agree": 2, "disagree": 0}, "on_each_pair's_order": {"agree": 0, "disagree": 0, "too_close_to_tell": 1}, "mean_difference": 0.36, "mean_absolute_difference_as_percent_of_the_mean_size": 51.8, "mean_absolute_difference_in_changes_between_members_as_percent_of_their_mean_size": 73.7}}}]}